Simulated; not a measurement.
{"property": "nucleation of a metal on a surface: a small cluster, flat against heaped", "metal": "Pt", "atoms": 6, "substrate": "bare α-Al₂O₃(0001)", "series": ["Pt clusters on bare α-Al₂O₃(0001), by the number of atoms", "Clusters of 6 atoms on bare α-Al₂O₃(0001), by the metal", "Clusters of 6 Pt atoms, by the substrate"], "slab": "The slab was cut from the bulk crystal, with 4 Al–O₃–Al layers, of which the lowest is held. Its back is bare and relaxed. Its cell has 140 atoms.", "method": "Plane-wave PAW DFT, with a dipole correction, a 2×2 k-mesh and 0.03 eV of Gaussian smearing, from which the energies are extrapolated to none. r²SCAN+rVV10 (cutoff 570 eV) chose the structures. PBEsol (510 eV) and rev-vdW-DF2 (510 eV) relaxed those again wherever they give a value, with no wider search. All are on r²SCAN+rVV10's lattice. HSE06+D3(BJ) (510 eV) gives single points on r²SCAN+rVV10's structures. In the DFT code each final energy had a search for lower electronic states with collinear spins, which doesn't try every magnetic order. There is no spin–orbit, zero-point or thermal term, and no vibrations were calculated. The free atom is in each method's lowest state, which needn't be the real atom's.", "search": "The learned potentials PET-MAD-S v1.6.0 and PET-OMat-S v1.0.0 (with D3) and a third one relaxed 490 random, grown and altered starts, and any that split or came within 4.3 Å of its periodic image was dropped. r²SCAN+rVV10 at 450 eV on a 1×1 k-mesh shifted off Γ began to relax 20 of their low structures, and went on with 8, of which 3 had the full settings. A potential also chose some of the relaxations' steps, but every structure here ends on DFT's own forces (at most 0.06 eV/Å, or 0.08 in the other relaxed methods).", "definitions": "A cluster is heaped if an atom sits on top of others, or stands over 1.2 Å above one and clearly further from the slab, so an upright one counts. Any other is called flat, and can be tilted, puckered or even three-dimensional. Either may be a saddle. One under which a bond of the slab has parted counts apart, as reacted. Reactions, alloying and defects weren't searched for. But for their difference, the energies are of the lower of flat and heaped, and a positive binding is a gain.", "known_errors": "This method missed our own marks against measurements. In r²SCAN+rVV10, dimers' binding on metals had a median error of 47% (0.09 eV; always guessing the measured median gives 34%), too strong in 6 of 14, with the right sign in 10 of 11 changes over 0.1 eV. Lone atoms' binding, nearly all on metals, had a median error of 26% (0.53 eV; always guessing the measured median gives 15%), too strong in 21 of 26, with the right sign in 48 of 62 changes over 0.1 eV. Whether the flat cluster of six is the lower gave the observed wetting in 50 of 59 pairs, and wrongly said 'wets' in 9 and 'does not wet' in 0, while guessing that metals alone are wetted gets 50. No nitride, silica or passivated face was among these. A search of twice the effort from another seed, on 25 random pairs of this sort, ended over 0.1 eV lower for 8 of 129 structures and as much higher for 1 (by at most 1.2 eV, or 11% of that one's binding against free atoms). It found 6 forms that the first hadn't, and missed 3. With a denser mesh (and a metal one layer thicker) or a wider sheet, the binding per atom of 12 clusters of four against free atoms moved by at most 0.09 eV (2%). Heaped less flat moved by at most 0.11 eV (10% of its mean size), but for one case whose new search missed the lowest heap, by 2.0 eV.", "doubts": ["Some of these results are doubtful; see the notes after them."], "note": "Its flat form's atoms differ in height by 1.4 Å, so that form isn't a level layer.", "energies_eV": {"heaped less flat, for the whole cluster (positive if flat is lower)": {"r²SCAN+rVV10": -0.11, "PBEsol": -0.1, "rev-vdW-DF2": -0.13, "HSE06+D3(BJ)": 0.11}, "binding per atom, against lone adatoms": {"r²SCAN+rVV10": 1.93, "PBEsol": 2.06, "rev-vdW-DF2": 1.84, "HSE06+D3(BJ)": 1.72}, "binding of the last atom, against a lone adatom": {"r²SCAN+rVV10": 2.76, "PBEsol": 2.91, "rev-vdW-DF2": 2.6}, "energy per atom over the bulk metal": {"r²SCAN+rVV10": 1.73, "PBEsol": 1.82, "rev-vdW-DF2": 1.63}, "binding per atom, against free atoms": {"r²SCAN+rVV10": 4.38, "PBEsol": 4.6, "rev-vdW-DF2": 4.27, "HSE06+D3(BJ)": 3.96}, "binding against two clusters, of 4 and 2 atoms": {"r²SCAN+rVV10": 2.88, "PBEsol": 3.0, "rev-vdW-DF2": 2.68, "HSE06+D3(BJ)": 2.87}, "binding against two clusters, of 3 and 3 atoms": {"r²SCAN+rVV10": 2.99, "PBEsol": 3.18, "rev-vdW-DF2": 2.99}}, "agreement_on_the_sign": {"heaped less flat, for the whole cluster (positive if flat is lower)": "the methods disagree", "binding per atom, against lone adatoms": "all 4 methods agree"}, "changes_of_form": ["Of the flat structures that r²SCAN+rVV10 followed, 4 became heaped. So the one that is given may be barely stable, or a saddle."], "structures_in_r²SCAN+rVV10": {"surface_cell_ang": [[12.58, 0.0], [-6.29, 10.89]], "flat": {"shape": "three-dimensional", "raised_atoms": 0, "distances_between_neighbours_ang": [2.49, 2.5, 2.5, 2.5, 2.51, 2.52, 2.53, 2.76], "each_atom's_nearest_in_the_slab_ang": ["O 3.09, Al 3.09, O 3.21, O 3.26, Al 3.39", "Al 2.45", "O 2.15, O 2.17, O 2.43", "Al 2.44", "Al 2.43", "O 2.11, O 2.18"], "heights_over_the_clean_slab's_highest_atom_but_H_ang": [2.44, 2.8, 1.5, 2.85, 2.87, 1.52], "largest_move_of_a_slab_atom_but_H_ang": 0.55, "bader_charge_e": -0.71, "atoms'_Hirshfeld_moments_muB": [0.4, 0.3, 0.7, 0.1, 0.1, 0.2], "moment_of_the_cell_muB": 2.0, "highest_filled_and_lowest_empty_level_on_the_mesh_from_the_vacuum_eV": [-5.05, -4.3], "binding_within_the_cluster_lifted_off_and_frozen_eV": 18.11, "binding_of_that_frozen_cluster_to_the_slab_eV": 8.04, "distance_to_its_periodic_image_ang": 7.9, "atoms_from_its_middle_ang": ["Pt 0.07 -0.34 0.11", "Pt 0.08 2.13 0.47", "Pt 2.41 -0.20 -0.83", "Pt 1.74 -2.18 0.52", "Pt -2.37 -0.73 0.54", "Pt -1.93 1.32 -0.81"], "nearest_slab_atoms_ang": ["O -2.82 0.38 -2.48", "O 2.49 1.28 -2.39", "O 1.66 -1.19 -2.61", "O -1.92 2.77 -2.44", "Al -2.55 -1.29 -1.82", "O 4.15 -0.71 -2.46", "Al 1.86 -2.81 -1.84", "Al 0.89 1.92 -1.83", "O -0.20 0.87 -2.71", "Al -1.62 1.32 -3.78", "Al 2.77 -0.22 -3.79", "O -1.05 -1.78 -2.53", "O 0.74 3.51 -2.50", "Al -3.49 3.48 -2.88"]}, "heaped": {"shape": "three-dimensional", "raised_atoms": 1, "distances_between_neighbours_ang": [2.46, 2.48, 2.48, 2.5, 2.5, 2.5, 2.54, 3.24], "each_atom's_nearest_in_the_slab_ang": ["Al 2.48", "Al 3.23", "Al 2.45", "O 2.14, O 2.18, O 2.30", "Al 2.44", "O 2.11, O 2.11"], "heights_over_the_clean_slab's_highest_atom_but_H_ang": [2.86, 2.65, 2.78, 1.45, 2.83, 1.47], "largest_move_of_a_slab_atom_but_H_ang": 0.53, "bader_charge_e": -0.79, "atoms'_Hirshfeld_moments_muB": [0.2, 0.4, 0.1, 0.8, 0.2, 0.0], "moment_of_the_cell_muB": 2.0, "highest_filled_and_lowest_empty_level_on_the_mesh_from_the_vacuum_eV": [-5.2, -4.59], "binding_within_the_cluster_lifted_off_and_frozen_eV": 17.97, "binding_of_that_frozen_cluster_to_the_slab_eV": 8.28, "distance_to_its_periodic_image_ang": 7.6, "atoms_from_its_middle_ang": ["Pt 0.67 2.26 0.52", "Pt -0.48 0.05 0.31", "Pt 1.79 -0.95 0.44", "Pt -1.43 -1.97 -0.89", "Pt -2.89 -0.50 0.49", "Pt 2.34 1.11 -0.87"], "nearest_slab_atoms_ang": ["O 3.46 0.39 -2.51", "O 1.81 2.36 -2.49", "O -0.09 -2.66 -2.40", "O -1.83 -0.70 -2.61", "O -2.63 -3.11 -2.49", "Al -3.35 -0.09 -1.87", "Al 1.26 -1.60 -1.86", "Al 0.22 2.93 -1.82", "O 0.91 -0.10 -2.68", "Al 4.75 1.47 -2.05", "Al -1.55 -2.15 -3.82", "Al 2.03 0.88 -3.82", "O 4.48 3.07 -2.51", "O 2.72 -2.25 -2.52"]}}, "states_in_HSE06+D3(BJ)": {"flat": {"moment_of_the_cell_muB": 2.0, "highest_filled_and_lowest_empty_level_on_the_mesh_from_the_vacuum_eV": [-5.44, -3.91]}, "heaped": {"moment_of_the_cell_muB": 2.0, "highest_filled_and_lowest_empty_level_on_the_mesh_from_the_vacuum_eV": [-5.64, -4.18]}, "clean slab": {"band_edges_from_the_vacuum_on_a_3x3_mesh_through_Gamma_eV": [-7.36, -1.19]}, "D3's_part_of_heaped_less_flat_which_can_jump_with_coordination_eV": 0.04}, "lone_adatom": {"binding_against_the_free_atom_eV": {"r²SCAN+rVV10": 2.45, "PBEsol": 2.54, "rev-vdW-DF2": 2.43, "HSE06+D3(BJ)": 2.24}, "in_r²SCAN+rVV10": {"each_atom's_nearest_in_the_slab_ang": ["O 1.99"], "heights_over_the_clean_slab's_highest_atom_but_H_ang": [1.84], "largest_move_of_a_slab_atom_but_H_ang": 0.41, "bader_charge_e": -0.26, "atoms'_Hirshfeld_moments_muB": [0.0], "moment_of_the_cell_muB": 0.0, "highest_filled_and_lowest_empty_level_on_the_mesh_from_the_vacuum_eV": [-5.08, -3.48]}}, "free_atom's_unpaired_electrons": {"r²SCAN+rVV10": 2.0, "PBEsol": 2.0, "rev-vdW-DF2": 2.0, "HSE06+D3(BJ)": 2.0}, "bulk_metal_cohesive_energy_eV": {"r²SCAN+rVV10": 6.11, "PBEsol": 6.41, "rev-vdW-DF2": 5.9}, "clean_slab_in_r²SCAN+rVV10": {"band_edges_from_the_vacuum_on_a_3x3_mesh_through_Gamma_eV": [-6.64, -1.28]}, "other_runs": "Those of the lone adatom, the clean slab and the other references are in this pair's record of two atoms, and each smaller cluster's in its own.", "notes_on_the_results": {"doubts": ["The program questioned the state or energy of the free atom in PBEsol (fractionally_occupied_shell) and the free atom in rev-vdW-DF2 (fractionally_occupied_shell)."]}, "run_times": ["relaxations with a learned potential, and not DFT, 5 runs (146 atoms): 2 to 36 s each on one shared H100.", "search for a cluster's structures on the learned potential PET-MAD-S v1.6.0 (146 atoms): 978 s on 8 vCPUs (AMD EPYC).", "search for a cluster's structures on the learned potential PET-OMat-S v1.0.0 (146 atoms): 1,107 s on 8 vCPUs (AMD EPYC).", "r²SCAN+rVV10 points of a first look at a cluster, in the DFT code, 7 runs (146 atoms): 131 to 209 s each on 8 vCPUs (AMD EPYC, Intel Xeon).", "r²SCAN+rVV10 points of a first look at a cluster (first steps chosen on PET-MAD-S v1.6.0, corrected to them), in the DFT code, 6 runs (146 atoms): 118 to 304 s each on 8 vCPUs (AMD EPYC, AMD EPYC 9755, Intel Xeon).", "r²SCAN+rVV10 points of a first look at a cluster (first steps chosen on PET-OMat-S v1.0.0, corrected to them), in the DFT code, 7 runs (146 atoms): 130 to 388 s each on 8 vCPUs (AMD EPYC, AMD EPYC 9755, Intel Xeon).", "r²SCAN+rVV10 points that relax a cluster (first steps chosen on PET-OMat-S v1.0.0, corrected to them), in the DFT code, 3 runs (146 atoms): 208 to 528 s each on 8 vCPUs (AMD EPYC, AMD EPYC 9755).", "r²SCAN+rVV10 points that relax a cluster, in the DFT code, 3 runs (146 atoms): 68 to 747 s each on 8 vCPUs (AMD EPYC, Intel Xeon).", "r²SCAN+rVV10 points that relax a cluster (first steps chosen on PET-MAD-S v1.6.0, corrected to them), in the DFT code, 2 runs (146 atoms): 222 to 266 s each on 8 vCPUs (AMD EPYC 9755, Intel Xeon).", "r²SCAN+rVV10 points that relax a cluster, with the search for lower states (first steps chosen on PET-OMat-S v1.0.0, corrected to them), in the DFT code (146 atoms): 1,294 s on 16 vCPUs (Intel Xeon).", "r²SCAN+rVV10 points that relax a cluster, with the search for lower states (first steps chosen on PET-MAD-S v1.6.0, corrected to them), in the DFT code (146 atoms): 986 s on 16 vCPUs (AMD EPYC 9755).", "r²SCAN+rVV10 points that relax a cluster, with the search for lower states, in the DFT code (146 atoms): 392 s on 16 vCPUs (AMD EPYC).", "PBEsol points that relax a cluster, with the search for lower states, in the DFT code (146 atoms): 559 s on 16 vCPUs (Intel Xeon).", "rev-vdW-DF2 points that relax a cluster, with the search for lower states, in the DFT code (146 atoms): 761 s on 16 vCPUs (Intel Xeon).", "HSE06+D3(BJ) single point of a cluster on its slab, with the search for lower states, in the DFT code, 2 runs (146 atoms): 5,421 to 5,802 s each on 32 vCPUs (AMD EPYC 9755, Intel Xeon).", "r²SCAN+rVV10 single points of a cluster lifted off its slab, with the search for lower states, in the DFT code, 2 runs (6 atoms): 753 to 828 s each on 8 vCPUs (AMD EPYC 9755).", "PBEsol points that relax a cluster, with the search for lower states (first steps chosen on PET-OMat-S v1.0.0, corrected to them), in the DFT code (146 atoms): 314 s on 16 vCPUs (AMD EPYC).", "rev-vdW-DF2 points that relax a cluster, with the search for lower states (first steps chosen on PET-OMat-S v1.0.0, corrected to them), in the DFT code (146 atoms): 533 s on 16 vCPUs (AMD EPYC 9755)."]}